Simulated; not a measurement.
{"property": "local vibrational modes of a defect", "host": "bixbyite Y₂O₃", "formula": "Y2O3", "defect": "Zr on a site of Y paired with an interstitial O", "symbol": "Zr_Y–O_i", "charge": "+1", "space_group_of_the_host": "Ia-3", "series": ["Local modes of an interstitial O paired with another defect, in bixbyite Y₂O₃", "Local modes of Zr_Y–O_i in bixbyite Y₂O₃, by charge", "Local modes of Zr_Y–O_i(+1) across hosts"], "method": "Every value is calculated by DFT, and not measured, in the plane-wave PAW program VASP 6.6.1, and is in the meta-GGA r²SCAN unless it's under another method's name. The cell has 80 sites, on the lattice of r²SCAN in our DFT code, with one mean-value k-point, a cutoff of 500 eV and the PAW files O_GW_new, Y_sv and Zr_sv_GW. Its charge has a uniform background, and its forces no correction for that. Each run began with a rough one in PBEsol, from neutral atoms, whose mismatch in charge can set off a BRMIX warning there. The form and spin that it starts from were the lowest at this charge in HSE06, in a search of many sites, shapes and spins in our DFT code, on an earlier build, in which this charge is stable for some Fermi levels. That leaves out states whose carrier spreads into the host's bands. Such a search misses a lower form in about 4% of cases. r²SCAN relaxed that start, and moved the light atom (O#1) by ±0.02 Å along three axes. The other force constants began as the perfect supercell's in r²SCAN, with guessed springs for new bonds. Those that a local mode needs were then calculated, by further moves along it, until at least 95% of it lay along calculated moves. That analysis is by our own code. To compare methods, the screened hybrid HSE06 and the GGAs PBEsol and RPBE were each set to relax the defect in that cell, and to move it there along the highest of those modes, up to three (only the highest of a degenerate set), allowing for a small change in their shape. All keep that one lattice. Each method's own would change its values. There is no dispersion term, spin–orbit coupling, temperature or zero-point expansion of the lattice.", "lab_check": "For modes of heavier atoms, r²SCAN passed a check against 45 measured lines in semiconductors, with none in an oxide. It found no mode for one. Its harmonic values of the rest were 2.0% off on average and 9% at worst, and its changes between defects in one host were 8% off, with the right sign in 269 of the 270 that were over 3%. HSE06 was about 2% off, and PBEsol and RPBE 3 to 4% too low. Over both H and heavier atoms, 45 isotope shifts were 4.6% off. Most of the measured lines were read in abstracts, reviews and tables, and no mode in a gap of the host's bands was among them.", "known_error": "In 95 defects in oxides, nitrides and other crystals with wide gaps, a cell of about twice this size changed local modes by 0.5% on average and 2.6% at most, but for one that relaxed otherwise. A 2×2×2 k-mesh changed those of about 120 defects by 0.2% on average and 3% at most. Harder PAW files at 950 eV changed 115 defects' modes by 0.5% on average and 7% at most. Moving every atom changed three defects' by at most 0.2%. A mode near a band's edge can count as local in one cell and not in another, and one can be missed if it's weakly localised, above all in a gap, or if it lies mostly on a displaced neighbour. Under 1,000 cm⁻¹ HSE06's values, which come from its forces, are now and then rough. ", "definitions": "A local mode here lies outside the perfect crystal's phonon bands (over 1% above their top, or in a gap and 2.5% clear of them), and has at least 30% of its kinetic energy on the light atoms and their neighbours. The defect's other atoms may have modes of their own, which are given apart, and only where they were calculated and lie over 2% above the bands. The point group is that of the atoms within about 3 Å of the defect, to 0.05 Å. Modes that it makes degenerate are given as one, at their mean, since the cell's shape and its k-points can split them, and can lower the point group too. Wavenumbers are harmonic unless they're called anharmonic, and are for each element's commonest isotope. Whether a mode shows in infrared absorption or Raman scattering isn't calculated. A light atom's force constants and own wavenumbers are with every other atom held, along its three principal axes, and aren't lines of a spectrum. Its quartiles are those of the wavenumbers among which its kinetic energy along that axis is shared once all atoms move. Inside the host's bands these are rough, since they rest mostly on the perfect crystal's force constants, and are no sharp lines. A small v is a vacancy.", "structure_in_r²SCAN": {"shape": "One Zr lies on a 6-fold site of Y, with 7 O at 2.12 to 2.22 Å. One O lies 0.88 Å from a 4-fold site of O, with 1 O at 1.47 Å, 1 Zr at 2.14 Å and 2 Y at 2.27 to 2.45 Å. Those two atoms are 2.14 Å apart. Of the host's other atoms, these have drawn apart: Y–O from 2.28 to 3.20 Å.", "point_group": "C1", "atoms_Å": {"O#1": "0.000 0.000 0.000", "O#2": "-1.096 0.982 0.102", "Zr#3": "0.373 1.552 -1.422", "Y#4": "0.327 -1.301 1.835", "Y#5": "-1.980 -1.104 -0.930"}, "largest_force_left_eV/Å": 0.008}, "electrons_in_r²SCAN": {"net_spin_μB": 0, "least_gap_within_one_spin_at_the_k_point_eV": 4.67, "energies_of_other_net_spins_above_it_unrelaxed_eV": {"2 μB": 3.87}}, "top_of_the_host's_phonon_bands_in_r²SCAN": "619 cm⁻¹, from the force constants of a perfect cell of 160 sites. Those lack the long-range field of the longest longitudinal optical waves, which may lie higher, or in a gap. Without that field a gap among the optical bands can also close, and a mode in it then isn't listed.", "local_modes": [{"r²SCAN_wavenumber_cm⁻¹": 918, "degeneracy": 1, "lies": "48% above the host's phonon bands", "motion": "It mainly stretches O#2–O#1.", "shares_of_its_kinetic_energy": {"O#2": 0.53, "O#1": 0.47}, "moves_for_a_longest_of_1": {"O#1": "0.66 -0.67 0.06", "O#2": "-0.79 0.58 0.21"}, "changes_of_bonds_with_those_moves": {"O#1–O#2": 1.92, "O#1–Zr#3": 0.43, "O#1–Y#4": -0.54, "O#1–Y#5": 0.25}, "direction_of_O#1's_move": "3° from a ⟨110⟩ direction", "isotopes_in_r²SCAN": [{"change": "¹⁸O in place of ¹⁶O at O#1", "wavenumber_cm⁻¹": 895, "shift_cm⁻¹": -23.9}, {"change": "¹⁸O in place of ¹⁶O at O#2", "wavenumber_cm⁻¹": 891, "shift_cm⁻¹": -27.0}], "by_method_cm⁻¹": {"r²SCAN": 918, "HSE06": 1003, "PBEsol": 911, "RPBE": 881}, "methods'_range_as_%_of_their_mean": 13.1}], "light_atoms_in_r²SCAN": [{"atom": "O#1", "neighbours_Å": {"O#2": 1.475, "Zr#3": 2.138, "Y#4": 2.273, "Y#5": 2.451}, "principal_axes": [{"axis": "-0.58 0.77 -0.27", "force_constant_eV/Å²": 27.7, "own_wavenumber_cm⁻¹": 686, "quartiles_cm⁻¹": [450, 580, 920]}, {"axis": "-0.62 -0.20 0.76", "force_constant_eV/Å²": 13.5, "own_wavenumber_cm⁻¹": 479, "quartiles_cm⁻¹": [280, 500, 580]}, {"axis": "-0.53 -0.60 -0.59", "force_constant_eV/Å²": 4.86, "own_wavenumber_cm⁻¹": 287, "quartiles_cm⁻¹": [260, 270, 310]}]}], "bonds_by_method_Å": {"O#1–O#2": {"r²SCAN": 1.475, "HSE06": 1.445, "PBEsol": 1.467, "RPBE": 1.488}}, "host_crystal": {"primitive_cell_Å": ["5.3045 5.3045 5.3045", "5.3045 -5.3045 -5.3045", "-5.3045 5.3045 -5.3045"], "supercell_matrices": {"80 sites": [[1, 0, 1], [0, 1, 1], [-1, -1, 0]]}}, "run_times": ["r²SCAN relaxation, force constants and local modes, in VASP, in the small cell (81 atoms): 1,958 s on 16 vCPUs (AMD EPYC).", "HSE06 relaxation and displacements, in VASP, in the small cell (81 atoms): 2,546 s on 32 vCPUs (AMD EPYC).", "PBEsol relaxation and displacements, in VASP, in the small cell (81 atoms): 557 s on 16 vCPUs (Intel Xeon).", "RPBE relaxation and displacements, in VASP, in the small cell (81 atoms): 392 s on 16 vCPUs (Intel Xeon).", "r²SCAN single point at another spin, in VASP, in the small cell (81 atoms): 351 s on 16 vCPUs (Intel Xeon)."]}